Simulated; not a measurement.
{"subject": "The ideal tensile strength of the Σ3 (22-1)/(001)[1-10] asymmetric tilt boundary of Cu (fcc)", "series": ["Tensile strength of grain boundaries in Cu (fcc): the misorientation of the (111) twin, on other planes through [1-10]", "Tensile strength of the Σ3 (22-1)/(001)[1-10] asymmetric tilt boundary in fcc crystals"], "method": "Plane-wave PAW DFT in VASP 6.6.1 (our patched build, which its runs name), at 0 K, without vibrations or spin–orbit coupling. A periodic bicrystal is stretched along its boundaries' normal, with its width held at the bulk's and no shear strain, and its atoms are relaxed at each step. The strength is the highest normal stress on that path. r²SCAN, PBEsol and RPBE each have a path of their own, on their own lattice and with their own random shaking. The cell is too small for a crack or a dislocation to start locally, so this is an ideal strength, far above a real one. The cell has 42 sites, is 2.5 Å across at its narrowest, and has two equivalent boundaries about 13 Å apart. Their starting form was proposed by a search on potentials, relaxed by DFT in our DFT code, and scaled to VASP's lattice. Strains count from that clean cell's height. The steps are of 3% strain, until the stress has fallen by a fifth, or for three steps after its highest. A bicrystal goes on past such a fall while it has slid more than it has opened, and for up to six steps after its highest while its stress is rising again. Two more, of 1.5% and 0.75%, then start from the highest point so far, and from any earlier peak that it fell a fifth from. Each step's start is shaken by 0.02 Å, and relaxed without symmetry, by an optimiser of ours, to 0.008 eV/Å, or until its stress is 30% under the highest. So a stress that is marked as not fully relaxed shows only where we stopped, and might have fallen to nothing. No test for saddles follows, and the highest point usually lies slightly past an instability. The perfect crystal is stretched along the same direction, but unshaken and in its smallest cell, so no slip or longer wave can lower its strength. The datasets are Cu, the cutoff is 450 eV, and the Gaussian smearing is 0.15 eV. The bicrystal's mesh is 11×4×1. Stresses are corrected for the basis's own (Pulay) stress, which was found from the bulk's energies, and is +0.9 GPa in r²SCAN. The k-points that are listed for the lattice's runs are counted before the crystal's symmetry reduced them. The paths have no spin.", "known_errors": "In our tests, other shaking and a finer k-mesh changed 15 strengths of six boundaries by a median 2%, but one by over 10% (Cu with Bi), and moved Cu's stresses before the peak by up to 9% of its strength, and Al's by about 5%. Merely rerunning an Ir boundary that rearranges changed its strength by up to 12%. Doubling the cell's narrow side lowered the strength of Mo's Σ5 (310) by 11%, and made the Σ3 (111) of Mo and W give way sooner too, but didn't change that of NiAl's Σ5 (310). A second code, our DFT code, with the unstretched cell's height and shear relaxed, gave seven r²SCAN strengths from 5% lower to 0.5% higher. ", "lab_check": "Ideal strengths of grain boundaries have no lab check, as real ones fail from flaws at far lower stresses.", "doubts": ["Some of these results are doubtful; see the notes after them."], "the_upper_grain's_perfect_crystal": {"strain_percent_and_stress_GPa": {"r²SCAN": [[0.0, 0.0], [3.0, 5.3], [6.0, 10.1], [9.0, 14.1], [12.0, 17.3], [15.0, 20.0], [18.0, 22.1], [21.0, 23.9], [24.0, 25.3], [27.0, 26.3], [30.0, 26.8], [33.0, 26.9], [33.75, 26.8], [34.5, 26.8], [36.0, 26.6], [39.0, 26.1], [42.0, 25.3]], "PBEsol": [[0.0, 0.0], [3.0, 5.6], [6.0, 10.5], [9.0, 14.6], [12.0, 18.0], [15.0, 20.8], [18.0, 23.0], [21.0, 24.8], [24.0, 26.3], [27.0, 27.3], [30.0, 27.8], [33.0, 28.0], [33.75, 28.0], [34.5, 28.0], [36.0, 27.8], [39.0, 27.4], [42.0, 26.7]], "RPBE": [[0.0, -0.1], [3.0, 4.0], [6.0, 7.7], [9.0, 10.8], [12.0, 13.3], [15.0, 15.3], [18.0, 17.0], [21.0, 18.4], [24.0, 19.5], [27.0, 20.1], [30.0, 20.4], [31.5, 20.5], [32.25, 20.5], [33.0, 20.4], [36.0, 20.2], [39.0, 19.8]]}, "strength_GPa": {"r²SCAN": 26.9, "PBEsol": 28.0, "RPBE": 20.5}, "r²SCAN_at_the_highest_stress": {"mean_sideways_stress_GPa": 14.9, "shear_stress_on_the_plane_GPa": 0.0}}, "the_lower_grain's_perfect_crystal": {"strain_percent_and_stress_GPa": {"r²SCAN": [[0.0, 0.1], [3.0, 6.7], [6.0, 12.1], [9.0, 16.3], [12.0, 19.3], [15.0, 21.3], [18.0, 22.3], [21.0, 22.9], [24.0, 23.1], [24.75, 23.1], [25.5, 23.0], [27.0, 22.9], [30.0, 22.4], [33.0, 21.5]], "PBEsol": [[0.0, 0.1], [3.0, 7.0], [6.0, 12.4], [9.0, 16.7], [12.0, 19.9], [15.0, 21.9], [18.0, 23.1], [21.0, 23.8], [24.0, 24.2], [25.5, 24.2], [26.25, 24.2], [27.0, 24.1], [30.0, 23.7], [33.0, 23.1]], "RPBE": [[0.0, 0.0], [3.0, 5.1], [6.0, 9.1], [9.0, 12.3], [12.0, 14.6], [15.0, 16.0], [18.0, 16.9], [21.0, 17.3], [24.0, 17.5], [24.75, 17.5], [25.5, 17.5], [27.0, 17.4], [30.0, 17.0], [33.0, 16.4]]}, "strength_GPa": {"r²SCAN": 23.1, "PBEsol": 24.2, "RPBE": 17.5}, "r²SCAN_at_the_highest_stress": {"mean_sideways_stress_GPa": 12.2, "shear_stress_on_the_plane_GPa": 3.1}}, "the_boundary": {"strain_percent_and_stress_GPa": {"r²SCAN": [[0.0, -0.6], [3.0, 3.6], [6.0, 8.4], [9.0, 12.5], [12.0, 15.9], [15.0, 18.8], [18.0, 21.0], [18.75, 21.4], [19.5, 14.7, "not fully relaxed"], [21.0, 14.7, "not fully relaxed"]], "PBEsol": [[0.0, -0.6], [3.0, 3.8], [6.0, 8.6], [9.0, 13.0], [12.0, 16.5], [15.0, 19.5], [18.0, 21.8], [19.5, 22.7], [20.25, 14.8, "not fully relaxed"], [21.0, 15.0, "not fully relaxed"]], "RPBE": [[0.0, -0.6], [3.0, 2.9], [6.0, 6.3], [9.0, 9.5], [12.0, 12.0], [15.0, 14.2], [18.0, 16.0], [18.75, 10.7, "not fully relaxed"], [19.5, 11.2, "not fully relaxed"], [21.0, 10.7, "not fully relaxed"]]}, "strength_GPa": {"r²SCAN": 21.4, "PBEsol": 22.7, "RPBE": 16.0}, "r²SCAN_at_the_highest_stress": {"mean_sideways_stress_GPa": 14.7, "shear_stress_on_the_plane_GPa": 1.1}, "r²SCAN_structures": {"most_stretched_bond": {"atoms": "Cu–Cu", "length_A": {"at_0_percent": 2.64, "at_the_highest_stress": 4.04}, "its_nearer_atom_from_a_boundary_A": 3.0}, "roomiest_hole": {"at_0_percent": {"radius_to_the_nearest_nucleus_A": 1.8, "that_atom's_first_distance_from_a_boundary_A": 1}, "at_the_highest_stress": {"radius_to_the_nearest_nucleus_A": 1.9, "that_atom's_first_distance_from_a_boundary_A": 1}, "at_21_percent_not_fully_relaxed": {"radius_to_the_nearest_nucleus_A": 2.5, "that_atom's_first_distance_from_a_boundary_A": 1}}, "largest_sideways_slip_between_neighbours_A": {"at_the_highest_stress": 0.4, "at_21_percent_not_fully_relaxed": 0.4}}}, "result": {"strength_GPa": {"r²SCAN": 21.4, "PBEsol": 22.7, "RPBE": 16.0}, "change_from_the_weaker_perfect_grain_percent": {"r²SCAN": -7.1, "PBEsol": -6.2, "RPBE": -8.9}, "agreement": "The methods span 30% of the highest strength. In r²SCAN, PBEsol and RPBE it's within 10% of the weaker perfect grain, which is too close to tell."}, "structure": {"about": "The bicrystal at its highest stress, relaxed in r²SCAN, in Cartesian Å. Its boundaries began near 0.5 and 0.1 of its height.", "cell": [[2.533, 0.0, 0.0], [0.0, 7.6, 0.0], [0.0, 2.573, 30.174]], "atoms": ["Cu 1.87 2.10 1.12", "Cu 1.93 7.14 1.17", "Cu 1.92 4.62 1.23", "Cu 0.64 3.32 3.25", "Cu 1.92 0.93 3.54", "Cu 0.66 6.10 3.41", "Cu 1.92 4.55 5.41", "Cu 0.66 2.10 5.67", "Cu 1.92 7.25 5.85", "Cu 0.66 5.66 7.65", "Cu 1.92 3.24 7.84", "Cu 0.66 0.80 8.03", "Cu 1.92 6.81 9.86", "Cu 0.66 4.37 10.05", "Cu 1.92 1.95 10.24", "Cu 0.66 7.96 12.04", "Cu 1.92 5.51 12.23", "Cu 0.65 3.07 12.48", "Cu 1.93 1.52 14.49", "Cu 0.65 6.69 14.35", "Cu 1.90 4.29 14.64", "Cu 0.64 2.98 16.66", "Cu 0.69 8.06 16.72", "Cu 0.59 5.51 16.77", "Cu 1.94 1.78 18.79", "Cu 1.86 4.30 18.82", "Cu 1.91 6.84 18.80", "Cu 0.62 5.63 20.89", "Cu 0.62 3.10 20.90", "Cu 0.66 8.17 20.89", "Cu 1.91 6.96 22.98", "Cu 1.88 4.43 22.99", "Cu 1.91 9.49 22.99", "Cu 0.65 8.28 25.07", "Cu 0.62 5.75 25.07", "Cu 0.63 3.22 25.08", "Cu 1.92 9.61 27.17", "Cu 1.90 7.08 27.17", "Cu 1.88 4.54 27.17", "Cu 0.63 3.33 29.26", "Cu 0.61 5.88 29.25", "Cu 0.66 8.40 29.28"]}, "notes_on_the_results": {"doubts": ["At its highest point in r²SCAN and RPBE the fixed cell also bears a shear stress, of up to 5% of its strength, so grains that were free to slide might give another value."]}, "run_times": ["r²SCAN stresses of the perfect crystal, for its lattice, in VASP (1 atoms): 138 s on 16 vCPUs (AMD EPYC).", "PBEsol stresses of the perfect crystal, for its lattice, in VASP (1 atoms): 50 s on 16 vCPUs (AMD EPYC).", "RPBE stresses of the perfect crystal, for its lattice, in VASP (1 atoms): 86 s on 16 vCPUs (AMD EPYC).", "r²SCAN relaxation in VASP, 10 runs (42 atoms): 2,231 to 16,121 s each on 32 vCPUs (AMD EPYC, Intel Xeon).", "PBEsol relaxation in VASP, 10 runs (42 atoms): 701 to 8,284 s each on 32 vCPUs (AMD EPYC, Intel Xeon).", "RPBE relaxation in VASP, 10 runs (42 atoms): 655 to 4,239 s each on 32 vCPUs (AMD EPYC, Intel Xeon).", "r²SCAN relaxation in VASP, 31 runs (1 atoms): 113 to 303 s each on 16 vCPUs (AMD EPYC, Intel Xeon).", "PBEsol relaxation in VASP, 31 runs (1 atoms): 37 to 69 s each on 16 vCPUs (AMD EPYC, Intel Xeon).", "RPBE relaxation in VASP, 30 runs (1 atoms): 42 to 112 s each on 16 vCPUs (AMD EPYC, Intel Xeon)."]}